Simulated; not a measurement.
{"property": "nucleation of a metal on a surface: a small cluster, flat against heaped", "metal": "Cu", "atoms": 4, "substrate": "monolayer MoS₂", "series": ["Cu clusters on monolayer MoS₂, by the number of atoms", "Clusters of 4 atoms on monolayer MoS₂, by the metal", "Clusters of 4 Cu atoms, by the substrate"], "slab": "It's one free-standing layer. Its cell has 48 atoms.", "method": "Plane-wave PAW DFT, with a dipole correction, a 2×2 k-mesh and 0.03 eV of Gaussian smearing, from which the energies are extrapolated to none. r²SCAN+rVV10 (cutoff 450 eV) chose the structures. PBEsol (420 eV) and rev-vdW-DF2 (420 eV) relaxed those again wherever they give a value, with no wider search. Each of these has its own lattice constant. HSE06+D3(BJ) (420 eV) gives single points on r²SCAN+rVV10's structures. In the DFT code each final energy had a search for lower electronic states with collinear spins, which doesn't try every magnetic order. There is no spin–orbit, zero-point or thermal term, and no vibrations were calculated. The free atom is in each method's lowest state, which needn't be the real atom's.", "search": "The learned potentials PET-MAD-S v1.6.0 and PET-OMat-S v1.0.0 (with D3) and a third one relaxed 450 random, grown and altered starts, and any that split or came within 4.3 Å of its periodic image was dropped. r²SCAN+rVV10 at 450 eV on a 1×1 k-mesh shifted off Γ began to relax 17 of their low structures, and went on with 7, of which 2 had the full settings. A potential also chose some of the relaxations' steps, but every structure here ends on DFT's own forces (at most 0.06 eV/Å, or 0.08 in the other relaxed methods).", "definitions": "A cluster is heaped if an atom sits on top of others, or stands over 1.2 Å above one and clearly further from the slab, so an upright one counts. Any other is called flat, and can be tilted, puckered or even three-dimensional. Either may be a saddle. One under which a bond of the slab has parted counts apart, as reacted. Reactions, alloying and defects weren't searched for. But for their difference, the energies are of the lower of flat and heaped, and a positive binding is a gain.", "known_errors": "This method missed our own marks against measurements. In r²SCAN+rVV10, dimers' binding on metals had a median error of 47% (0.09 eV; always guessing the measured median gives 34%), too strong in 6 of 14, with the right sign in 10 of 11 changes over 0.1 eV. Lone atoms' binding, nearly all on metals, had a median error of 26% (0.53 eV; always guessing the measured median gives 15%), too strong in 21 of 26, with the right sign in 48 of 62 changes over 0.1 eV. Whether the flat cluster of six is the lower gave the observed wetting in 50 of 59 pairs, and wrongly said 'wets' in 9 and 'does not wet' in 0, while guessing that metals alone are wetted gets 50. No nitride, silica or passivated face was among these. A search of twice the effort from another seed, on 25 random pairs of this sort, ended over 0.1 eV lower for 8 of 129 structures and as much higher for 1 (by at most 1.2 eV, or 11% of that one's binding against free atoms). It found 6 forms that the first hadn't, and missed 3. With a denser mesh (and a metal one layer thicker) or a wider sheet, the binding per atom of 12 clusters of four against free atoms moved by at most 0.09 eV (2%). Heaped less flat moved by at most 0.11 eV (10% of its mean size), but for one case whose new search missed the lowest heap, by 2.0 eV.", "energies_eV": {"heaped less flat, for the whole cluster (positive if flat is lower)": {"r²SCAN+rVV10": 0.15, "PBEsol": 0.12, "rev-vdW-DF2": 0.06, "HSE06+D3(BJ)": 0.09}, "binding per atom, against lone adatoms": {"r²SCAN+rVV10": 0.64, "PBEsol": 0.61, "rev-vdW-DF2": 0.71, "HSE06+D3(BJ)": 0.6}, "binding of the last atom, against a lone adatom": {"r²SCAN+rVV10": 1.13, "PBEsol": 1.05, "rev-vdW-DF2": 1.16}, "energy per atom over the bulk metal": {"r²SCAN+rVV10": 1.72, "PBEsol": 1.67, "rev-vdW-DF2": 1.49}, "binding per atom, against free atoms": {"r²SCAN+rVV10": 2.42, "PBEsol": 2.41, "rev-vdW-DF2": 2.11, "HSE06+D3(BJ)": 2.06}, "binding against two clusters, of 2 and 2 atoms": {"r²SCAN+rVV10": 1.56, "PBEsol": 1.32, "rev-vdW-DF2": 1.34, "HSE06+D3(BJ)": 1.48}}, "agreement_on_the_sign": {"heaped less flat, for the whole cluster (positive if flat is lower)": "all 4 methods agree", "binding per atom, against lone adatoms": "all 4 methods agree"}, "structures_in_r²SCAN+rVV10": {"surface_cell_ang": [[12.69, 0.0], [6.34, 10.99]], "flat": {"shape": "planar", "raised_atoms": 0, "distances_between_neighbours_ang": [2.27, 2.37, 2.37, 2.37, 2.37], "each_atom's_nearest_in_the_slab_ang": ["S 2.18", "S 2.22", "S 2.19", "S 2.21"], "heights_over_the_clean_slab's_highest_atom_but_H_ang": [2.16, 2.13, 2.16, 2.11], "largest_move_of_a_slab_atom_but_H_ang": 0.06, "bader_charge_e": 0.61, "atoms'_Hirshfeld_moments_muB": [0.0, 0.0, 0.0, 0.0], "moment_of_the_cell_muB": 0.0, "highest_filled_and_lowest_empty_level_on_the_mesh_from_the_vacuum_eV": [-4.63, -4.01], "binding_within_the_cluster_lifted_off_and_frozen_eV": 6.75, "binding_of_that_frozen_cluster_to_the_slab_eV": 2.91, "distance_to_its_periodic_image_ang": 9.3, "atoms_from_its_middle_ang": ["Cu 1.14 -0.01 0.02", "Cu 0.02 2.08 -0.01", "Cu -1.14 0.01 0.02", "Cu -0.02 -2.08 -0.03"], "nearest_slab_atoms_ang": ["S 1.63 -0.04 -2.11", "S -1.63 -0.04 -2.11", "S 0.00 -2.81 -2.12", "S 0.00 2.74 -2.13"]}, "heaped": {"shape": "planar", "raised_atoms": 1, "distances_between_neighbours_ang": [2.25, 2.37, 2.37, 2.38, 2.38], "each_atom's_nearest_in_the_slab_ang": ["S 2.12", "S 2.23", "S 3.32", "S 2.24"], "heights_over_the_clean_slab's_highest_atom_but_H_ang": [2.0, 2.09, 3.27, 2.07], "largest_move_of_a_slab_atom_but_H_ang": 0.03, "bader_charge_e": 0.53, "atoms'_Hirshfeld_moments_muB": [0.0, 0.0, 0.0, 0.0], "moment_of_the_cell_muB": 0.0, "highest_filled_and_lowest_empty_level_on_the_mesh_from_the_vacuum_eV": [-4.52, -3.93], "binding_within_the_cluster_lifted_off_and_frozen_eV": 6.58, "binding_of_that_frozen_cluster_to_the_slab_eV": 2.94, "distance_to_its_periodic_image_ang": 9.4, "atoms_from_its_middle_ang": ["Cu -0.57 -0.96 -0.36", "Cu 1.80 -0.85 -0.27", "Cu 0.37 0.64 0.91", "Cu -1.61 1.17 -0.28"], "nearest_slab_atoms_ang": ["S -0.92 -1.56 -2.36", "S 2.27 -1.53 -2.34", "S -2.48 1.23 -2.34", "S 0.68 1.22 -2.35"]}}, "states_in_HSE06+D3(BJ)": {"flat": {"moment_of_the_cell_muB": 0.0, "highest_filled_and_lowest_empty_level_on_the_mesh_from_the_vacuum_eV": [-4.54, -3.74]}, "heaped": {"moment_of_the_cell_muB": 0.0, "highest_filled_and_lowest_empty_level_on_the_mesh_from_the_vacuum_eV": [-4.41, -3.71]}, "clean slab": {"band_edges_from_the_vacuum_on_a_3x3_mesh_through_Gamma_eV": [-6.38, -4.23]}, "D3's_part_of_heaped_less_flat_which_can_jump_with_coordination_eV": 0.12}, "lone_adatom": {"binding_against_the_free_atom_eV": {"r²SCAN+rVV10": 1.78, "PBEsol": 1.8, "rev-vdW-DF2": 1.4, "HSE06+D3(BJ)": 1.46}, "in_r²SCAN+rVV10": {"each_atom's_nearest_in_the_slab_ang": ["S 2.23, S 2.23, S 2.23"], "heights_over_the_clean_slab's_highest_atom_but_H_ang": [1.24], "largest_move_of_a_slab_atom_but_H_ang": 0.07, "bader_charge_e": 0.44, "atoms'_Hirshfeld_moments_muB": [0.3], "moment_of_the_cell_muB": 1.0, "highest_filled_and_lowest_empty_level_on_the_mesh_from_the_vacuum_eV": [-4.4, -4.04]}}, "free_atom's_unpaired_electrons": {"r²SCAN+rVV10": 1.0, "PBEsol": 1.0, "rev-vdW-DF2": 1.0, "HSE06+D3(BJ)": 1.0}, "bulk_metal_cohesive_energy_eV": {"r²SCAN+rVV10": 4.14, "PBEsol": 4.08, "rev-vdW-DF2": 3.6}, "clean_slab_in_r²SCAN+rVV10": {"band_edges_from_the_vacuum_on_a_3x3_mesh_through_Gamma_eV": [-6.16, -4.39]}, "other_runs": "Those of the lone adatom, the clean slab and the other references are in this pair's record of two atoms, and each smaller cluster's in its own.", "run_times": ["relaxations with a learned potential, and not DFT, 5 runs (52 atoms): 1 to 13 s each on one shared H100.", "search for a cluster's structures on the learned potential PET-MAD-S v1.6.0 (52 atoms): 209 s on 8 vCPUs (AMD EPYC).", "search for a cluster's structures on the learned potential PET-OMat-S v1.0.0 (52 atoms): 178 s on 8 vCPUs (AMD EPYC).", "r²SCAN+rVV10 points of a first look at a cluster, in the DFT code, 7 runs (52 atoms): 55 to 97 s each on 8 vCPUs (AMD EPYC, Intel Xeon).", "r²SCAN+rVV10 points of a first look at a cluster (first steps chosen on PET-MAD-S v1.6.0, corrected to them), in the DFT code, 5 runs (52 atoms): 60 to 94 s each on 8 vCPUs (AMD EPYC).", "r²SCAN+rVV10 points of a first look at a cluster (first steps chosen on PET-OMat-S v1.0.0, corrected to them), in the DFT code, 5 runs (52 atoms): 61 to 79 s each on 8 vCPUs (AMD EPYC).", "r²SCAN+rVV10 points that relax a cluster (first steps chosen on PET-OMat-S v1.0.0, corrected to them), in the DFT code, 2 runs (52 atoms): 26 to 48 s each on 8 vCPUs (AMD EPYC).", "r²SCAN+rVV10 points that relax a cluster (first steps chosen on PET-MAD-S v1.6.0, corrected to them), in the DFT code, 2 runs (52 atoms): 32 to 74 s each on 8 vCPUs (AMD EPYC).", "r²SCAN+rVV10 points that relax a cluster, in the DFT code, 3 runs (52 atoms): 16 to 65 s each on 8 vCPUs (AMD EPYC).", "r²SCAN+rVV10 points that relax a cluster, with the search for lower states (first steps chosen on PET-OMat-S v1.0.0, corrected to them), in the DFT code (52 atoms): 151 s on 16 vCPUs (AMD EPYC).", "r²SCAN+rVV10 points that relax a cluster, with the search for lower states, in the DFT code (52 atoms): 169 s on 16 vCPUs (AMD EPYC).", "PBEsol points that relax a cluster, with the search for lower states (first steps chosen on PET-OMat-S v1.0.0, corrected to them), in the DFT code (52 atoms): 73 s on 16 vCPUs (AMD EPYC).", "rev-vdW-DF2 points that relax a cluster, with the search for lower states (first steps chosen on PET-OMat-S v1.0.0, corrected to them), in the DFT code (52 atoms): 95 s on 16 vCPUs (AMD EPYC).", "HSE06+D3(BJ) single point of a cluster on its slab, with the search for lower states, in the DFT code, 2 runs (52 atoms): 31 to 33 s each on one H200.", "r²SCAN+rVV10 single points of a cluster lifted off its slab, with the search for lower states, in the DFT code, 2 runs (4 atoms): 33 to 37 s each on 8 vCPUs (AMD EPYC).", "PBEsol points that relax a cluster, with the search for lower states, in the DFT code (52 atoms): 66 s on 16 vCPUs (AMD EPYC).", "rev-vdW-DF2 points that relax a cluster, with the search for lower states, in the DFT code (52 atoms): 93 s on 16 vCPUs (AMD EPYC)."]}